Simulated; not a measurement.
{"material": "P2₁3 ZrOS(100) on Cmcm Sr₃Sn₂O₇(100)", "family": "junctions of semiconductors and insulators", "design": {"substrate": "Sr3Sn2O7", "film": "ZrOS", "fit": 1}, "method": "One abrupt interface between two stoichiometric slabs in vacuum, at 0 K, with the film strained to the substrate. Indices are on the axes of each space group's standard setting. Each crystal was relaxed beforehand in r²SCAN+rVV10 in VASP. The learned potential PET-MAD ranked its faces and endings, and with D3 chose the arrangement, and but for magnetic metals and some other magnets set the film's thinning and inner displacements and each slab's far face, which DFT holds as they are. r²SCAN+rVV10 in our DFT code (PAW, 480 eV, dipole correction) relaxed up to 6 Å on each side of the interface, and the same atoms of each slab alone, for up to three pairs of endings. The values are those of the pair with the highest work of separation less the cost of its two cuts, which is the potential's less what the bare slabs gain in DFT. Band edges are those of the unstrained bulk crystals in HSE06, plus any spin–orbit shift from r²SCAN in VASP, lined up by the atoms' potentials in each slab's middle, and followed to the interface along any field there.", "check_against_measurements": {"summary": "The valence offsets were compared with published measurements on 103 pairs, whatever face was measured, and the conduction offsets on 40, many of them derived from measured gaps. They were 0.91 and 0.93 eV off (root mean square). Half of the valence offsets were within 0.38 eV, but 19 missed by over 1 eV, and the worst by 3.9 eV. Sorted afterwards, those with a face that is said to be made neutral by a partly filled plane, or with a warning of a field, did no better than predicting no change, and those with a gap of over 6 eV were about 1.2 eV off. The work and the dipole are unchecked. About a fifth of the library was added after this comparison: most of its magnets, ordered alloys and semimetals, every crystal of over 24 atoms, and those with Pr, Nd or a noble gas.", "properties": {"valence offset": {"bar": "missed, with a mean error in a change of 0.92 eV, against a bar of 0.35 and 1.76 for predicting no change", "least_change_taken_as_resolved": "0.95 eV"}, "conduction offset": {"bar": "missed, with a mean error in a change of 0.70 eV, against a bar of 0.35 and 1.42 for predicting no change", "least_change_taken_as_resolved": "0.95 eV"}}}, "known_limit": "Our DFT code often warns that a k-mesh, which is shifted off Γ, lacks the crystal's symmetry. For 107 bulk crystals with that warning, the HSE06 gaps were within 0.1 eV of VASP's. Its effect on the slabs is untested.", "warnings": ["Nothing tests how far the two crystals would react in time, or whether this interface could be grown. Other faces, endings or oxygen contents can give very different values."], "substrate": {"formula": "Sr3Sn2O7", "space_group": "Cmcm", "lattice_lengths_A": [20.533, 5.791, 5.709], "face": "(100)", "cells_in_the_ending": 1, "outer_planes_before_relaxing": "Sr₂O₂, Sn₂O₂ at 1.9 Å, O₂ at 2.3 Å", "on_the_relaxed_bare_face": "each element's outermost atom lies at a depth of 0.0 Å for O, 0.2 Å for Sr and 2.0 Å for Sn", "hse06_gap_eV": 4.13, "r2scan_rvv10_gap_without_spin_orbit_coupling_eV": 3.16, "spin_orbit_coupling_included": true, "bare_ionisation_energy_eV": 5.34, "bare_electron_affinity_eV": 1.21}, "film": {"formula": "ZrOS", "space_group": "P2_13", "lattice_lengths_A": [5.708, 5.708, 5.708], "face": "(100)", "cells_in_the_ending": 1, "outer_planes_before_relaxing": "Zr, OS at 0.5 Å, OS at 1.5 Å, Zr at 2.0 Å", "on_the_relaxed_bare_face": "each element's outermost atom lies at a depth of 0.0 Å for O, 0.1 Å for S and 0.2 Å for Zr", "note": "The lattice lengths are the unstrained crystal's, and the bare levels the strained film's.", "hse06_gap_eV": 3.48, "r2scan_rvv10_gap_without_spin_orbit_coupling_eV": 2.82, "spin_orbit_coupling_included": true, "bare_ionisation_energy_eV": 5.93, "bare_electron_affinity_eV": 2.45}, "fit": "1 cell of ZrOS(100) on 1 of Sr₃Sn₂O₇(100), with [001] along [001], in 33.1 Å² and 90 atoms; the film is strained by +1.5% and +0.0% in the plane and −0.7% along its normal", "values": {"valence_offset_eV": 1.35, "conduction_offset_eV": 0.7, "work_of_separation_J_per_m2": 1.93, "shortest_distance_across_A": 2.0, "interface_dipole_eV": 1.93, "alignment": "staggered (type II), with the lower conduction edge in Sr₃Sn₂O₇ and the higher valence edge in ZrOS"}, "standard_errors": {}, "definitions": {"valence_offset_eV": "The film's valence edge less the substrate's.", "conduction_offset_eV": "The film's conduction edge less the substrate's.", "work_of_separation_J_per_m2": "The energy to part the interface into two relaxed slabs, with the film still strained.", "shortest_distance_across_A": "The shortest distance between an atom of the substrate and one of the film.", "interface_dipole_eV": "How far joining raises the film's levels against the substrate's, from where a common vacuum level puts them."}, "search": ["the learned potential PET-MAD, with D3's dispersion, relaxed 30 placings of 3 pairs of endings, and has a work of separation of 2.01 J/m² for this one", "Sr₃Sn₂O₇ ends, before relaxing and in one cell of its face, in Sr₂O₂, Sn₂O₂ at 1.9 Å, O₂ at 2.3 Å", "ZrOS ends, before relaxing and in one cell of its face, in Zr, OS at 0.5 Å, OS at 1.5 Å, Zr at 2.0 Å", "ZrOS is chiral, and the search may have laid it in either hand"], "other_endings": ["in the same DFT with ZrOS ending in OS, Zr at 0.5 Å, Zr at 1.4 Å, OS at 1.9 Å, which ranks 0.11 J/m² behind: valence offset +1.17 eV, conduction offset +0.52 eV, dipole +2.71 eV and work of separation 1.76 J/m², with a bare ionisation energy of 6.89 eV for ZrOS and Zr–O nearest across (its joined cell's furthest atom, of O, moved 0.56 Å)", "in the same DFT with ZrOS ending in S, O at 1.0 Å, Zr at 1.5 Å, Zr at 2.3 Å, which ranks 0.45 J/m² behind: valence offset +0.31 eV, conduction offset −0.34 eV, dipole +2.67 eV and work of separation 1.43 J/m², with a bare ionisation energy of 7.70 eV for ZrOS and Zr–O nearest across (its joined cell's furthest atom, of O, moved 3.00 Å; less sure, for a rearranged joined cell and the start of a reaction or of mixing)"], "bonding": "shortest distance across 2.00 Å (Zr–O, the film's atom first); contacts within 1.17 times their covalent radii and 0.7 Å of both atoms' shortest: Zr–O 3.0 per nm² at 2.00 Å, O–Sr 3.0 per nm² at 2.56 Å, S–Sr 3.0 per nm² at 2.97 Å", "structure": {"cell_A": [[5.709, 0.0, 0.0], [0.0, 5.791, 0.0], [0.0, 0.0, 51.84]], "symbols": "O O Sr Sr O O Sn Sn O O Sr Sr O O O O Sn Sn O O Sr Sr O O O O Sr Sr O O Sn Sn O O Sr Sr O O O O Sn Sn O O Sr Sr O O Zr O S S O Zr Zr O S S O Zr Zr O S S O Zr Zr O S S O Zr Zr O S S O Zr Zr O S S O Zr Zr O S S O Zr", "substrate_atoms": 48, "positions_from_the_learned_potential_A": [[1.44, 1.78, 6.62], [4.27, 4.01, 6.62], [1.43, 4.23, 6.84], [4.27, 1.55, 6.84], [2.85, 5.78, 8.37], [5.7, 0.0, 8.36], [1.43, 1.44, 8.62], [4.28, 4.35, 8.62], [2.86, 2.89, 8.93], [0.01, 2.9, 8.93], [4.28, 1.47, 10.65], [1.43, 4.32, 10.64], [4.28, 4.74, 10.63], [1.42, 1.05, 10.64], [2.85, 2.9, 12.36], [0.0, 2.9, 12.36], [4.28, 4.35, 12.65], [1.43, 1.44, 12.65], [2.85, 0.0, 12.89], [0.0, 0.0, 12.89], [4.28, 1.51, 14.47], [1.43, 4.28, 14.47], [4.28, 4.03, 14.68], [1.43, 1.76, 14.68], [1.43, 4.65, 16.85], [4.28, 1.14, 16.85], [1.43, 1.39, 17.06], [4.28, 4.41, 17.06], [2.85, 2.9, 18.63], [0.0, 2.9, 18.63], [1.43, 4.34, 18.88], [4.28, 1.45, 18.88], [2.85, 0.0, 19.17], [0.0, 0.0, 19.17], [4.28, 4.36, 20.91], [1.36, 1.47, 20.86], [4.46, 1.76, 20.88], [1.29, 4.02, 20.93], [2.64, 0.25, 22.6], [5.46, 5.58, 22.99], [4.25, 1.46, 22.89], [1.46, 4.29, 22.95], [3.15, 3.14, 22.86], [0.2, 2.63, 23.25], [4.3, 4.23, 24.86], [1.39, 1.12, 24.86], [3.93, 1.46, 25.09], [1.77, 4.55, 24.87], [4.21, 4.15, 44.97], [3.44, 2.44, 45.22], [2.28, 5.64, 45.12], [0.44, 2.89, 44.12], [5.2, 5.75, 44.08], [3.84, 1.38, 43.6], [1.01, 5.16, 42.83], [2.29, 0.94, 42.31], [3.36, 3.8, 42.38], [5.24, 0.87, 41.28], [0.56, 3.86, 41.24], [1.79, 2.24, 40.79], [4.68, 4.34, 39.99], [3.4, 2.76, 39.52], [2.4, 5.73, 39.45], [0.48, 2.84, 38.51], [5.19, 5.65, 38.44], [3.9, 1.44, 37.98], [1.04, 5.18, 37.15], [2.33, 0.97, 36.69], [3.33, 3.78, 36.62], [5.25, 0.89, 35.67], [0.54, 3.86, 35.61], [1.83, 2.28, 35.14], [4.68, 4.34, 34.32], [3.4, 2.76, 33.86], [2.4, 5.73, 33.79], [0.48, 2.84, 32.84], [5.19, 5.65, 32.77], [3.9, 1.44, 32.31], [1.06, 5.16, 31.49], [2.32, 0.97, 31.05], [3.35, 3.78, 30.99], [5.23, 0.9, 29.97], [0.57, 3.85, 29.96], [1.86, 2.27, 29.47], [4.72, 4.35, 28.68], [3.36, 2.91, 28.15], [2.37, 0.04, 28.12], [0.53, 2.76, 27.2], [5.09, 5.38, 27.0], [4.19, 1.33, 27.06]], "relaxed_positions_A": [[1.44, 1.78, 6.62], [4.27, 4.01, 6.62], [1.43, 4.23, 6.84], [4.27, 1.55, 6.84], [2.85, 5.78, 8.37], [5.7, 0.0, 8.36], [1.43, 1.44, 8.62], [4.28, 4.35, 8.62], [2.86, 2.89, 8.93], [0.01, 2.9, 8.93], [4.28, 1.47, 10.65], [1.43, 4.32, 10.64], [4.28, 4.74, 10.63], [1.42, 1.05, 10.64], [2.85, 2.9, 12.36], [0.0, 2.9, 12.36], [4.28, 4.35, 12.65], [1.43, 1.44, 12.65], [2.85, 0.0, 12.89], [0.0, 0.0, 12.89], [4.28, 1.51, 14.47], [1.43, 4.28, 14.47], [4.28, 4.03, 14.68], [1.43, 1.76, 14.68], [1.43, 4.65, 16.85], [4.28, 1.14, 16.85], [1.43, 1.39, 17.06], [4.28, 4.41, 17.06], [2.85, 2.9, 18.63], [0.0, 2.9, 18.63], [1.43, 4.34, 18.88], [4.28, 1.45, 18.88], [2.85, 0.0, 19.17], [0.0, 0.0, 19.17], [4.29, 4.37, 20.92], [1.36, 1.47, 20.88], [4.46, 1.76, 20.88], [1.29, 4.02, 20.92], [2.66, 0.22, 22.58], [5.47, 5.57, 22.98], [4.26, 1.45, 22.89], [1.46, 4.28, 22.94], [3.15, 3.12, 22.85], [0.2, 2.62, 23.24], [4.3, 4.22, 24.87], [1.39, 1.11, 24.87], [3.93, 1.46, 25.08], [1.78, 4.54, 24.86], [4.22, 4.17, 44.96], [3.44, 2.46, 45.22], [2.28, 5.66, 45.12], [0.45, 2.91, 44.11], [5.21, 5.77, 44.08], [3.84, 1.4, 43.6], [1.02, 5.17, 42.82], [2.3, 0.96, 42.3], [3.36, 3.82, 42.38], [5.24, 0.89, 41.28], [0.57, 3.88, 41.23], [1.8, 2.26, 40.78], [4.69, 4.36, 39.99], [3.4, 2.77, 39.52], [2.4, 5.75, 39.45], [0.48, 2.86, 38.5], [5.19, 5.67, 38.44], [3.91, 1.46, 37.97], [1.05, 5.19, 37.15], [2.34, 0.99, 36.69], [3.33, 3.8, 36.62], [5.26, 0.9, 35.67], [0.54, 3.88, 35.6], [1.83, 2.3, 35.14], [4.69, 4.36, 34.32], [3.4, 2.77, 33.85], [2.4, 5.75, 33.78], [0.48, 2.86, 32.84], [5.19, 5.67, 32.77], [3.91, 1.46, 32.31], [1.06, 5.18, 31.48], [2.32, 0.99, 31.05], [3.34, 3.8, 30.98], [5.24, 0.92, 29.96], [0.57, 3.87, 29.95], [1.87, 2.29, 29.47], [4.72, 4.35, 28.68], [3.37, 2.92, 28.16], [2.37, 0.05, 28.11], [0.53, 2.77, 27.18], [5.1, 5.39, 26.99], [4.2, 1.34, 27.06]], "largest_force_eV_per_A": 0.006}, "run_times": ["structure search with the learned potential PET-MAD and D3 (90 atoms): 389 s on 16 vCPUs (AMD EPYC).", "r²SCAN+rVV10 potentials and edges of a bulk crystal in our DFT code, 2 runs (12 to 24 atoms): 5 to 11 s each on 16 vCPUs (AMD EPYC).", "HSE06 band edges of a bulk crystal in our DFT code (24 atoms): 8 s on 60 vCPUs (AMD EPYC).", "HSE06 band edges of a bulk crystal in our DFT code (12 atoms): 12 s on 16 vCPUs (AMD EPYC).", "r²SCAN+rVV10 relaxation of a slab in our DFT code, 7 runs (42 to 90 atoms): 38 to 787 s each on 16 vCPUs (AMD EPYC, Intel Xeon).", "r²SCAN+rVV10 single point of a slab in our DFT code, 7 runs (42 to 90 atoms): 11 to 168 s each on 16 vCPUs (AMD EPYC, Intel Xeon)."]}